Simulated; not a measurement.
{"title": "Ordered monolayers of R–C≡CH (R = butyl) on Si(110), with one H on each top Si atom", "method": "Plane-wave PAW DFT in VASP 6.6.1, at 0 K with no vibrations. rev-vdW-DF2 relaxed the structures, and r²SCAN+rVV10, optB88-vdW and BEEF-vdW are single points on those. The three vdW-DFs use VASP's recommended PAW datasets at 500 eV, and r²SCAN+rVV10 harder ones at 600 eV. The single points have real-space projectors, a dipole correction and on a metal a finer mesh of k-points than the relaxations. Smearing is Gaussian, of 0.15 eV on a metal and otherwise 0.03, and energies are extrapolated to none. At each density, rigid molecules with extended chains were packed from random starts, the learned potential PET-MAD-S with D3 relaxed and varied the best of those, and DFT relaxed the lowest few. The free molecule is the lowest of up to four conformers, with its chain extended.", "known_errors": "This kind of calculation missed our marks against measured monolayers, each of which was compared at its measured density, or else at the one with the lowest energy per molecule. For 33 layers the change of work function was off by 0.5 to 0.6 eV (69 to 87%, by the functional), mostly too negative, which is about as poor as guessing one value. Only 8 of those were measured from a clean face, and there rev-vdW-DF2 was off by 0.4 eV (56%). The tilts of 22 were off by 23° (109%), mostly too large. The thicknesses of 13 were off by 18%, and the densities of 18 by 19%, both mostly too small. The energies are unchecked. A second, harder search of 55 random layers found a packing over 0.1 eV lower for 3 of them, by up to 0.3 eV (16%). It moved their changes of work function, which depend strongly on the packing, by about 0.14 eV (12%) on average, and by up to 1.6 eV. Finer k-points moved 16 layers' energies by at most 0.02 eV (0.3% on average). The layer is a perfect crystal with at most three molecules in its cell, on a flat face. So small a cell can space the heads unevenly, which overstates a layer's crowding. A real layer has disordered chains, domains and pinholes, and may rebuild the face, as thiolates do on Cu, Ag and Au by binding adatoms. The search started from the stated form of the head, with acidic protons free to move, so another form may be lower. No barrier to forming the layer, or to its falling apart, was calculated. The energies leave out the entropy that a gas loses on binding, and any solvent, so they don't by themselves say which density forms. ", "face": {"name": "Si(110), with one H on each top Si atom", "made": "The slab was cut from the bulk crystal, with 5 atomic layers and an H-capped back. The lowest layer and its H are held. It keeps the lattice constants of r²SCAN+rVV10, and was relaxed again in each layer's own cell."}, "molecule": {"formula": "C₆H₁₀", "smiles": "C#CCCCC", "R": "butyl"}, "equation": "Si–H* + R–C≡CH → Si–CH=CHR*", "notation": "* marks what is on the face, and a negative energy is downhill from the clean face and the gas. A tilt is from the face's normal, and the thickness runs from the clean face's highest atom to each molecule's highest, both other than H, and is averaged over the cell's molecules. The change of work function is that of the vacuum level over the face, against that under the slab. It leaves out band bending.", "layers": [{"molecules_per_nm²": 4.79, "area_per_molecule_Å²": 20.9, "molecules_in_the_cell": 2, "k_points": "2×3", "energy_of_the_equation_per_molecule_eV": {"rev-vdW-DF2": -2.25, "r²SCAN+rVV10": -2.33, "optB88-vdW": -2.38, "BEEF-vdW": -2.04}, "energy_per_area_in_rev-vdW-DF2_eV_per_nm²": -10.8, "change_of_work_function_eV": {"rev-vdW-DF2": -1.09, "r²SCAN+rVV10": -1.12, "optB88-vdW": -1.08, "BEEF-vdW": -1.07}, "tilt_of_each_tail_degrees": [24, 36], "thickness_Å": 7.4, "gauche_bonds_within_the_cell's_tails": 0, "each_molecule's_bonds_to_the_face_Å": ["C–Si 1.88", "C–Si 1.88"], "packings_relaxed_with_the_potential": 80, "DFT's_other_packings_above_it_eV_per_molecule": [0.01, 0.01]}, {"molecules_per_nm²": 3.19, "area_per_molecule_Å²": 31.3, "molecules_in_the_cell": 2, "k_points": "2×3", "energy_of_the_equation_per_molecule_eV": {"rev-vdW-DF2": -2.31, "r²SCAN+rVV10": -2.38, "optB88-vdW": -2.42, "BEEF-vdW": -2.07}, "energy_per_area_in_rev-vdW-DF2_eV_per_nm²": -7.4, "change_of_work_function_eV": {"rev-vdW-DF2": -0.75, "r²SCAN+rVV10": -0.77, "optB88-vdW": -0.75, "BEEF-vdW": -0.74}, "tilt_of_each_tail_degrees": [67, 65], "thickness_Å": 5.2, "gauche_bonds_within_the_cell's_tails": 0, "each_molecule's_bonds_to_the_face_Å": ["C–Si 1.87", "C–Si 1.87"], "packings_relaxed_with_the_potential": 80, "DFT's_other_packings_above_it_eV_per_molecule": [0.0, 0.04]}], "between_the_densities": {"molecules_per_nm²_with_the_lowest_energy_per_molecule": {"rev-vdW-DF2": 3.19, "r²SCAN+rVV10": 3.19, "optB88-vdW": 3.19, "BEEF-vdW": 3.19}, "one_density_is_within_0.05_eV_of_the_lowest_in_every_method": true, "energy_of_each_added_molecule_eV": {"from 3.19 to 4.79 per nm²": {"rev-vdW-DF2": -2.1, "r²SCAN+rVV10": -2.2, "optB88-vdW": -2.3, "BEEF-vdW": -2.0}}, "note": "An added molecule's energy is a small difference between two layers, which magnifies their errors several times."}, "structure_of_one_layer": {"molecules_per_nm²": 4.79, "cell_Å": [[7.687, 0.0, 0.0], [0.0, 5.436, 0.0], [0.0, 0.0, 36.0]], "atoms_Å": ["Si 1.92 4.08 2.21 held", "H 1.92 3.20 1.00 held", "Si 0.00 0.00 2.21 held", "H 0.00 0.87 1.00 held", "Si 0.00 1.35 4.14", "Si 1.92 2.72 4.15", "Si 1.93 4.06 6.09", "Si 0.01 5.43 6.07", "Si 3.84 1.34 8.04", "Si 1.93 2.73 8.05", "Si 5.79 4.03 9.87", "H 5.88 3.15 11.09", "Si 3.89 5.41 9.98", "Si 5.77 4.08 2.21 held", "H 5.77 3.20 1.00 held", "Si 3.84 0.00 2.21 held", "H 3.84 0.87 1.00 held", "Si 3.84 1.35 4.15", "Si 5.76 2.72 4.14", "Si 5.76 4.09 6.06", "Si 3.84 5.44 6.08", "Si 0.00 1.38 7.97", "Si 5.76 2.70 7.96", "Si 1.90 4.12 9.96", "Si -0.03 5.45 9.86", "H -0.10 0.84 11.12", "C 4.10 0.96 11.56", "C 4.67 0.46 12.67", "C 4.80 1.18 13.98", "C 3.93 0.52 15.06", "C 4.03 1.18 16.44", "C 3.13 0.51 17.47", "H 3.73 1.99 11.61", "H 5.05 -0.58 12.67", "H 5.86 1.16 14.31", "H 4.51 2.24 13.85", "H 2.88 0.54 14.73", "H 4.21 -0.55 15.15", "H 5.08 1.16 16.78", "H 3.77 2.25 16.35", "H 3.40 -0.55 17.59", "H 3.21 0.99 18.46", "H 2.07 0.55 17.16", "C 1.66 3.21 11.59", "C 1.64 3.84 12.78", "C 1.38 3.17 14.10", "C 0.27 3.84 14.91", "C 0.08 3.20 16.29", "C -0.97 3.90 17.14", "H 1.46 2.13 11.58", "H 1.82 4.92 12.82", "H 1.14 2.10 13.94", "H 2.31 3.20 14.70", "H 0.50 4.92 15.04", "H -0.68 3.80 14.35", "H -0.19 2.13 16.16", "H 1.05 3.20 16.82", "H -1.95 3.90 16.64", "H -1.10 3.42 18.12", "H -0.69 4.95 17.32"]}, "run_times": ["rev-vdW-DF2 relaxation of a molecule in VASP, with the learned potential PET-MAD-S choosing the steps (16 atoms): 193 s on 32 vCPUs (AMD EPYC).", "single points of a molecule in VASP, in rev-vdW-DF2, optB88-vdW, BEEF-vdW (16 atoms): 269 s on 32 vCPUs (AMD EPYC).", "single points of a molecule in VASP, in r²SCAN+rVV10 (16 atoms): 218 s on 32 vCPUs (AMD EPYC).", "search over packings with the learned potential PET-MAD-S and D3, 2 runs (60 to 74 atoms): 247 to 333 s each on 32 vCPUs (Intel Xeon).", "rev-vdW-DF2 relaxation in VASP, with the learned potential PET-MAD-S choosing the steps, 6 runs (60 to 74 atoms): 144 to 252 s each on 32 vCPUs (AMD EPYC, Intel Xeon).", "rev-vdW-DF2 relaxation in VASP, with the learned potential PET-MAD-S choosing the steps, 6 runs (28 to 42 atoms): 165 to 275 s each on 16 vCPUs (AMD EPYC, Intel Xeon).", "single points in VASP, in rev-vdW-DF2, optB88-vdW, BEEF-vdW, 2 runs (60 to 74 atoms): 189 to 265 s each on 32 vCPUs (AMD EPYC, Intel Xeon).", "single points in VASP, in r²SCAN+rVV10, 4 runs (28 to 74 atoms): 146 to 351 s each on 32 vCPUs (AMD EPYC, Intel Xeon).", "single points in VASP, in rev-vdW-DF2, with spin, 2 runs (60 to 74 atoms): 103 to 284 s each on 32 vCPUs (AMD EPYC).", "single points in VASP, in rev-vdW-DF2, optB88-vdW, BEEF-vdW, 2 runs (28 to 42 atoms): 194 to 383 s each on 16 vCPUs (AMD EPYC)."]}